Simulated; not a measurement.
{"material": "P-4m2 InGaSb₂(100) [zincblende (110)] on Fd-3m La₂Hf₂O₇(110)", "family": "junctions of semiconductors and insulators", "design": {"substrate": "La2Hf2O7", "film": "InGaSb2", "fit": 1}, "method": "One abrupt interface between two stoichiometric slabs in vacuum, at 0 K, with the film strained to the substrate. Indices are on the axes of each space group's standard setting. Each crystal was relaxed beforehand in r²SCAN+rVV10 in VASP. The learned potential PET-MAD ranked its faces and endings, and with D3 chose the arrangement, and but for magnetic metals and some other magnets set the film's thinning and inner displacements and each slab's far face, which DFT holds as they are. r²SCAN+rVV10 in our DFT code (PAW, 480 eV, dipole correction) relaxed up to 6 Å on each side of the interface, and the same atoms of each slab alone, for up to three pairs of endings. The values are those of the pair with the highest work of separation less the cost of its two cuts, which is the potential's less what the bare slabs gain in DFT. Band edges are those of the unstrained bulk crystals in HSE06, plus any spin–orbit shift from r²SCAN in VASP, lined up by the atoms' potentials in each slab's middle, and followed to the interface along any field there.", "check_against_measurements": {"summary": "The valence offsets were compared with published measurements on 103 pairs, whatever face was measured, and the conduction offsets on 40, many of them derived from measured gaps. They were 0.91 and 0.93 eV off (root mean square). Half of the valence offsets were within 0.38 eV, but 19 missed by over 1 eV, and the worst by 3.9 eV. Sorted afterwards, those with a face that is said to be made neutral by a partly filled plane, or with a warning of a field, did no better than predicting no change, and those with a gap of over 6 eV were about 1.2 eV off. The work and the dipole are unchecked. About a fifth of the library was added after this comparison: most of its magnets, ordered alloys and semimetals, every crystal of over 24 atoms, and those with Pr, Nd or a noble gas.", "properties": {"valence offset": {"bar": "missed, with a mean error in a change of 0.92 eV, against a bar of 0.35 and 1.76 for predicting no change", "least_change_taken_as_resolved": "0.95 eV"}, "conduction offset": {"bar": "missed, with a mean error in a change of 0.70 eV, against a bar of 0.35 and 1.42 for predicting no change", "least_change_taken_as_resolved": "0.95 eV"}}}, "known_limit": "Our DFT code often warns that a k-mesh, which is shifted off Γ, lacks the crystal's symmetry. For 107 bulk crystals with that warning, the HSE06 gaps were within 0.1 eV of VASP's. Its effect on the slabs is untested.", "warnings": ["Under this face, InGaSb₂'s ordered cell has planes with unlike shares of In and Ga, where a random alloy's are alike. So its bare levels and the values belong to this ordering and ending, and needn't be the alloy's.", "InGaSb₂ is a small ordered cell, which stands for a crystal whose mixed atoms are usually disordered. Its gap and band edges may differ from a random one's by a few tenths of an eV.", "Nothing tests how far the two crystals would react in time, or whether this interface could be grown. Other faces, endings or oxygen contents can give very different values."], "caution": "Some of these results are doubtful; see the notes after them.", "substrate": {"formula": "La2Hf2O7", "space_group": "Fd-3m", "lattice_lengths_A": [10.736, 10.736, 10.736], "face": "(110)", "cells_in_the_ending": 1, "outer_planes_before_relaxing": "O₂, LaHf at 0.3 Å, O₂ at 0.7 Å, La₂Hf₂O₆ at 2.2 Å (the cut goes through a plane of O₄, and leaves it partly filled, with O₂)", "on_the_relaxed_bare_face": "each element's outermost atom lies at a depth of 0.0 Å for O, 0.2 Å for La and 0.3 Å for Hf", "hse06_gap_eV": 5.9, "r2scan_rvv10_gap_without_spin_orbit_coupling_eV": 4.76, "spin_orbit_coupling_included": true, "bare_ionisation_energy_eV": 6.66, "bare_electron_affinity_eV": 0.76}, "film": {"formula": "InGaSb2", "space_group": "P-4m2", "lattice_lengths_A": [4.445, 4.445, 6.388], "face": "(100)", "cells_in_the_ending": 1, "outer_planes_before_relaxing": "InSb, GaSb at 2.2 Å", "on_the_relaxed_bare_face": "each element's outermost atom lies at a depth of 0.0 Å for Sb, 0.7 Å for In and 2.4 Å for Ga", "note": "The lattice lengths are the unstrained crystal's, and the bare levels the strained film's.", "hse06_gap_eV": 0.11, "r2scan_rvv10_gap_without_spin_orbit_coupling_eV": 0.06, "spin_orbit_coupling_included": true, "bare_ionisation_energy_eV": 4.36, "bare_electron_affinity_eV": 4.25}, "fit": "3 cells of InGaSb₂(100) on 1 of La₂Hf₂O₇(110), with [011] along [1-10], in 81.5 Å² and 170 atoms; the film is strained by −1.4% and −3.0% in the plane and +1.8% along its normal", "values": {"valence_offset_eV": 3.49, "conduction_offset_eV": -2.3, "work_of_separation_J_per_m2": 0.46, "shortest_distance_across_A": 2.16, "interface_dipole_eV": 1.19, "alignment": "straddling (type I), with the lower conduction edge in InGaSb₂ and the higher valence edge in InGaSb₂"}, "standard_errors": {}, "definitions": {"valence_offset_eV": "The film's valence edge less the substrate's.", "conduction_offset_eV": "The film's conduction edge less the substrate's.", "work_of_separation_J_per_m2": "The energy to part the interface into two relaxed slabs, with the film still strained.", "shortest_distance_across_A": "The shortest distance between an atom of the substrate and one of the film.", "interface_dipole_eV": "How far joining raises the film's levels against the substrate's, from where a common vacuum level puts them."}, "search": ["the learned potential PET-MAD, with D3's dispersion, relaxed 32 placings of 2 pairs of endings, and has a work of separation of 0.44 J/m² for this one", "La₂Hf₂O₇ ends, before relaxing and in one cell of its face, in O₂, LaHf at 0.3 Å, O₂ at 0.7 Å, La₂Hf₂O₆ at 2.2 Å (the cut goes through a plane of O₄, and leaves it partly filled, with O₂)", "InGaSb₂ ends, before relaxing and in one cell of its face, in InSb, GaSb at 2.2 Å", "InGaSb₂'s indices are on its ordered cell's axes, and its (100) is the (110) face of its parent zincblende"], "other_endings": ["in the same DFT with InGaSb₂ ending in GaSb, InSb at 2.2 Å, which ranks 0.05 J/m² behind: valence offset +3.19 eV, conduction offset −2.60 eV, dipole +1.05 eV and work of separation 0.41 J/m², with a bare ionisation energy of 4.53 eV for InGaSb₂ and Ga–O nearest across (its joined cell's furthest atom, of Ga, moved 0.83 Å)"], "bonding": "shortest distance across 2.16 Å (In–O, the film's atom first); contacts within 1.17 times their covalent radii and 0.7 Å of both atoms' shortest: In–O 2.5 per nm² at 2.16–2.29 Å, Sb–Hf 1.2 per nm² at 3.31 Å, Sb–La 2.5 per nm² at 3.39–3.57 Å", "structure": {"cell_A": [[7.592, 0.0, 0.0], [0.0, 10.736, 0.0], [0.0, 0.0, 56.0]], "symbols": "O O La Hf O O La La Hf Hf O O O O O O O O O O La La Hf Hf O O O O La La Hf Hf O O O O O O O O O O La La Hf Hf O O O O La La Hf Hf O O O O O O O O O O La La Hf Hf O O O O La La Hf Hf O O O O O O O O O O La La Hf Hf O O O O La La Hf Hf O O O O O O O O La Hf O O Ga Sb In Sb Ga Sb In Sb Ga Sb In Sb Ga Sb In Sb Ga Sb In Sb Ga Sb In Sb Ga Sb In Sb Ga Sb In Sb Ga Sb In Sb Ga Sb In Sb Ga Sb In Sb Ga Sb In Sb Ga Sb In Sb Ga Sb In Sb Ga Sb In Sb", "substrate_atoms": 110, "positions_from_the_learned_potential_A": [[5.9, 8.11, 7.01], [1.69, 8.11, 7.0], [3.79, 9.57, 7.21], [7.59, 9.23, 7.35], [1.48, 0.01, 7.56], [6.12, 0.01, 7.56], [1.92, 6.7, 8.97], [5.67, 6.7, 8.97], [1.8, 1.2, 9.16], [5.79, 1.2, 9.16], [3.79, 8.3, 9.03], [0.0, 5.51, 9.11], [0.0, 2.12, 9.09], [3.8, 0.72, 8.84], [0.0, 8.55, 9.16], [3.8, 5.18, 9.08], [1.58, 10.7, 10.67], [2.26, 2.7, 10.53], [5.34, 2.7, 10.53], [6.01, 10.7, 10.67], [7.59, 4.04, 10.83], [3.8, 9.26, 11.07], [7.59, 9.32, 11.06], [3.79, 4.1, 10.86], [6.01, 8.07, 11.34], [5.35, 5.36, 11.35], [2.24, 5.36, 11.35], [1.58, 8.07, 11.34], [5.69, 1.34, 12.88], [1.9, 1.34, 12.88], [5.69, 6.71, 12.88], [1.9, 6.71, 12.88], [7.59, 2.68, 12.88], [3.8, 10.74, 12.88], [3.8, 7.57, 12.88], [0.0, 5.85, 12.88], [3.8, 3.16, 12.88], [0.0, 10.26, 12.88], [5.35, 5.37, 14.43], [6.03, 8.05, 14.43], [1.56, 8.05, 14.43], [2.24, 5.37, 14.43], [3.8, 9.39, 14.77], [0.0, 4.03, 14.77], [3.8, 4.03, 14.77], [0.0, 9.39, 14.77], [2.24, 2.68, 15.11], [1.56, 10.74, 15.11], [6.03, 10.74, 15.11], [5.35, 2.68, 15.11], [1.9, 6.71, 16.67], [5.69, 6.71, 16.67], [1.9, 1.34, 16.67], [5.69, 1.34, 16.67], [3.8, 8.05, 16.67], [0.0, 5.37, 16.67], [0.0, 2.2, 16.67], [3.8, 0.48, 16.67], [0.0, 8.53, 16.67], [3.8, 4.89, 16.67], [1.56, 0.0, 18.23], [2.24, 2.68, 18.23], [5.35, 2.68, 18.23], [6.03, 0.0, 18.23], [0.0, 4.03, 18.57], [3.8, 9.39, 18.57], [0.0, 9.39, 18.57], [3.8, 4.03, 18.57], [6.03, 8.05, 18.91], [5.35, 5.37, 18.91], [2.24, 5.37, 18.91], [1.56, 8.05, 18.91], [5.63, 1.44, 20.45], [1.9, 1.4, 20.42], [5.71, 6.67, 20.45], [1.89, 6.67, 20.46], [7.59, 2.71, 20.5], [3.77, 0.0, 20.47], [3.8, 7.55, 20.46], [0.01, 5.85, 20.44], [3.76, 3.18, 20.5], [0.05, 10.29, 20.47], [5.38, 5.36, 22.01], [6.03, 8.06, 21.98], [1.57, 8.11, 21.93], [2.25, 5.37, 22.01], [3.8, 9.2, 22.25], [0.01, 4.07, 22.52], [3.8, 4.12, 22.51], [7.59, 9.34, 22.28], [2.22, 2.75, 22.88], [1.56, 10.71, 22.85], [5.93, 10.72, 22.57], [5.33, 2.7, 22.73], [2.0, 6.67, 24.52], [5.74, 6.68, 24.34], [1.76, 1.32, 24.24], [5.72, 1.21, 24.1], [3.91, 8.28, 24.35], [0.08, 5.48, 24.25], [7.51, 2.14, 24.3], [3.75, 0.95, 24.66], [0.03, 8.49, 24.15], [3.85, 5.15, 24.28], [1.45, 0.25, 26.06], [6.07, 10.46, 25.41], [3.7, 9.72, 26.18], [0.04, 9.24, 25.95], [6.48, 7.69, 26.46], [1.82, 8.35, 26.17], [4.69, 0.79, 48.1], [2.47, 10.42, 49.0], [1.34, 0.48, 46.51], [6.26, 10.43, 46.32], [5.06, 0.53, 44.12], [2.6, 10.33, 44.13], [1.27, 0.53, 41.86], [6.21, 10.46, 41.86], [5.06, 0.53, 39.6], [2.6, 10.33, 39.6], [1.27, 0.53, 37.34], [6.21, 10.46, 37.33], [5.06, 0.53, 35.07], [2.6, 10.33, 35.08], [1.33, 0.49, 32.72], [6.27, 10.4, 32.94], [5.05, 0.45, 30.79], [2.57, 10.37, 30.33], [0.99, 0.91, 28.21], [6.03, 10.55, 28.51], [7.22, 4.37, 48.1], [5.0, 3.26, 49.0], [3.87, 4.06, 46.51], [1.19, 3.27, 46.32], [0.0, 4.11, 44.12], [5.13, 3.17, 44.13], [3.8, 4.11, 41.86], [1.15, 3.3, 41.86], [0.0, 4.11, 39.6], [5.13, 3.17, 39.6], [3.8, 4.11, 37.34], [1.15, 3.3, 37.33], [0.0, 4.11, 35.07], [5.13, 3.17, 35.08], [3.81, 4.16, 32.83], [1.17, 3.27, 32.8], [0.12, 4.06, 30.45], [5.24, 3.09, 30.67], [3.48, 4.17, 28.87], [0.94, 3.64, 27.95], [2.16, 7.95, 48.1], [7.53, 6.84, 49.0], [6.4, 7.64, 46.51], [3.72, 6.85, 46.32], [2.53, 7.69, 44.12], [0.07, 6.75, 44.13], [6.33, 7.69, 41.86], [3.68, 6.88, 41.86], [2.53, 7.69, 39.6], [0.07, 6.75, 39.6], [6.33, 7.69, 37.34], [3.68, 6.88, 37.33], [2.53, 7.69, 35.07], [0.07, 6.75, 35.08], [6.33, 7.63, 32.8], [3.65, 6.93, 32.79], [2.57, 7.7, 30.45], [0.14, 6.7, 30.59], [6.14, 7.72, 28.58], [3.6, 6.81, 28.19]], "relaxed_positions_A": [[5.9, 8.11, 7.01], [1.69, 8.11, 7.0], [3.79, 9.57, 7.21], [7.59, 9.23, 7.35], [1.48, 0.01, 7.56], [6.12, 0.01, 7.56], [1.92, 6.7, 8.97], [5.67, 6.7, 8.97], [1.8, 1.2, 9.16], [5.79, 1.2, 9.16], [3.79, 8.3, 9.03], [0.0, 5.51, 9.11], [0.0, 2.12, 9.09], [3.8, 0.72, 8.84], [0.0, 8.55, 9.16], [3.8, 5.18, 9.08], [1.58, 10.7, 10.67], [2.26, 2.7, 10.53], [5.34, 2.7, 10.53], [6.01, 10.7, 10.67], [7.59, 4.04, 10.83], [3.8, 9.26, 11.07], [7.59, 9.32, 11.06], [3.79, 4.1, 10.86], [6.01, 8.07, 11.34], [5.35, 5.36, 11.35], [2.24, 5.36, 11.35], [1.58, 8.07, 11.34], [5.69, 1.34, 12.88], [1.9, 1.34, 12.88], [5.69, 6.71, 12.88], [1.9, 6.71, 12.88], [7.59, 2.68, 12.88], [3.8, 10.74, 12.88], [3.8, 7.57, 12.88], [0.0, 5.85, 12.88], [3.8, 3.16, 12.88], [0.0, 10.26, 12.88], [5.35, 5.37, 14.43], [6.03, 8.05, 14.43], [1.56, 8.05, 14.43], [2.24, 5.37, 14.43], [3.8, 9.39, 14.77], [0.0, 4.03, 14.77], [3.8, 4.03, 14.77], [0.0, 9.39, 14.77], [2.24, 2.68, 15.11], [1.56, 10.74, 15.11], [6.03, 10.74, 15.11], [5.35, 2.68, 15.11], [1.9, 6.71, 16.67], [5.69, 6.71, 16.67], [1.9, 1.34, 16.67], [5.69, 1.34, 16.67], [3.8, 8.05, 16.67], [0.0, 5.37, 16.67], [0.0, 2.2, 16.67], [3.8, 0.48, 16.67], [0.0, 8.53, 16.67], [3.8, 4.89, 16.67], [1.56, 0.0, 18.23], [2.24, 2.68, 18.23], [5.35, 2.68, 18.23], [6.03, 0.0, 18.23], [0.0, 4.03, 18.57], [3.8, 9.39, 18.57], [0.0, 9.39, 18.57], [3.8, 4.03, 18.57], [6.03, 8.05, 18.91], [5.35, 5.37, 18.91], [2.24, 5.37, 18.91], [1.56, 8.05, 18.91], [5.65, 1.42, 20.46], [1.91, 1.41, 20.44], [5.71, 6.66, 20.46], [1.89, 6.67, 20.46], [7.59, 2.71, 20.5], [3.77, 0.01, 20.48], [3.8, 7.55, 20.46], [0.01, 5.85, 20.44], [3.76, 3.19, 20.5], [0.05, 10.3, 20.47], [5.38, 5.35, 22.01], [6.04, 8.05, 21.98], [1.57, 8.09, 21.96], [2.25, 5.36, 22.01], [3.81, 9.21, 22.26], [0.01, 4.05, 22.53], [3.8, 4.12, 22.52], [7.59, 9.34, 22.28], [2.22, 2.73, 22.87], [1.56, 10.71, 22.84], [5.94, 10.72, 22.59], [5.33, 2.7, 22.72], [1.99, 6.69, 24.44], [5.74, 6.68, 24.36], [1.77, 1.32, 24.23], [5.73, 1.21, 24.11], [3.92, 8.28, 24.34], [0.07, 5.5, 24.23], [7.52, 2.13, 24.3], [3.75, 0.94, 24.65], [0.01, 8.51, 24.16], [3.84, 5.15, 24.28], [1.45, 0.24, 26.06], [6.07, 10.48, 25.43], [3.71, 9.72, 26.17], [0.04, 9.24, 25.97], [6.46, 7.7, 26.47], [1.81, 8.33, 26.16], [4.7, 0.8, 48.13], [2.47, 10.43, 49.02], [1.35, 0.49, 46.53], [6.26, 10.44, 46.34], [5.07, 0.54, 44.15], [2.61, 10.33, 44.15], [1.28, 0.53, 41.89], [6.22, 10.46, 41.89], [5.07, 0.54, 39.62], [2.61, 10.33, 39.63], [1.28, 0.53, 37.37], [6.22, 10.46, 37.36], [5.07, 0.54, 35.1], [2.61, 10.33, 35.1], [1.33, 0.5, 32.75], [6.27, 10.4, 32.96], [5.04, 0.47, 30.82], [2.55, 10.38, 30.35], [1.0, 0.89, 28.21], [6.0, 10.59, 28.5], [7.23, 4.38, 48.13], [5.0, 3.27, 49.02], [3.88, 4.07, 46.53], [1.2, 3.28, 46.34], [0.01, 4.12, 44.15], [5.14, 3.18, 44.15], [3.81, 4.11, 41.89], [1.16, 3.3, 41.89], [0.01, 4.12, 39.62], [5.14, 3.18, 39.63], [3.81, 4.11, 37.37], [1.16, 3.3, 37.36], [0.01, 4.12, 35.1], [5.14, 3.18, 35.1], [3.81, 4.17, 32.86], [1.17, 3.28, 32.81], [0.11, 4.08, 30.49], [5.23, 3.1, 30.68], [3.49, 4.14, 28.84], [0.93, 3.63, 27.96], [2.17, 7.96, 48.13], [7.54, 6.85, 49.02], [6.41, 7.65, 46.53], [3.73, 6.86, 46.34], [2.54, 7.7, 44.15], [0.08, 6.76, 44.15], [6.34, 7.69, 41.89], [3.69, 6.88, 41.89], [2.54, 7.7, 39.62], [0.08, 6.76, 39.63], [6.34, 7.69, 37.37], [3.69, 6.88, 37.36], [2.54, 7.7, 35.1], [0.08, 6.76, 35.1], [6.34, 7.63, 32.83], [3.66, 6.94, 32.82], [2.58, 7.71, 30.5], [0.14, 6.72, 30.59], [6.12, 7.75, 28.6], [3.57, 6.81, 28.24]], "largest_force_eV_per_A": 0.063}, "notes_on_the_results": {"warnings": ["La₂Hf₂O₇'s bare levels, and so the dipole, are those of its partly filled plane, and may be far from a real surface's. So may the line-up, where the crystals hardly bond.", "r²SCAN inverts InGaSb₂'s bands, at least with spin–orbit coupling, so its shifts are those of its p and s levels at Γ, which were told apart once beforehand. Its edges are less sure for that."]}, "run_times": ["structure search with the learned potential PET-MAD and D3 (170 atoms): 582 s on 16 vCPUs (AMD EPYC).", "r²SCAN+rVV10 potentials and edges of a bulk crystal in our DFT code, 2 runs (4 to 22 atoms): 4 to 9 s each on 16 vCPUs (AMD EPYC).", "HSE06 band edges of a bulk crystal in our DFT code (22 atoms): 20 s on 60 vCPUs (AMD EPYC).", "HSE06 band edges of a bulk crystal in our DFT code (4 atoms): 6 s on 16 vCPUs (AMD EPYC).", "r²SCAN+rVV10 relaxation of a slab in our DFT code, 5 runs (60 to 170 atoms): 49 to 647 s each on 16 vCPUs (AMD EPYC).", "r²SCAN+rVV10 single point of a slab in our DFT code, 5 runs (60 to 170 atoms): 48 to 322 s each on 16 vCPUs (AMD EPYC)."]}